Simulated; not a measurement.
{"material": "Cmcm Hf₃AlN(001) on R-3m CdCl₂(0001)", "family": "metals on semiconductors and insulators", "design": {"substrate": "CdCl2", "film": "Hf3AlN", "fit": 1}, "method": "One abrupt interface between two stoichiometric slabs in vacuum, at 0 K, with the film strained to the substrate. Indices are on the axes of each space group's standard setting. Each crystal was relaxed beforehand in r²SCAN+rVV10 in VASP. The learned potential PET-MAD ranked its faces and endings, and with D3 chose the arrangement, and but for magnetic metals and some other magnets set the film's thinning and inner displacements and each slab's far face, which DFT holds as they are. r²SCAN+rVV10 in our DFT code (PAW, 480 eV, dipole correction) relaxed up to 6 Å on each side of the interface, and the same atoms of each slab alone, for up to three pairs of endings. The values are those of the pair with the highest work of separation less the cost of its two cuts, which is the potential's less what the bare slabs gain in DFT. Band edges are those of the unstrained bulk crystals in HSE06, plus any spin–orbit shift from r²SCAN in VASP, lined up by the atoms' potentials in each slab's middle, and followed to the interface along any field there.", "check_against_measurements": {"summary": "The barriers were compared with published measurements on 249 pairs, whatever face was measured and with a pair's two barriers related by its measured gap, and were 0.45 eV off for electrons and 0.53 for holes (root mean square), with the largest misses on wide gaps. Their differences between two substrates under one metal beat predicting none, though for electrons only narrowly without the gaps of over 5 eV, but those between two metals on one substrate didn't: they were 0.44 eV off against 0.38, though 70% of those measured at 0.2 eV or more had the right sign. The works were compared with those of 62 pairs, mostly from liquid drops on ceramics or glass and then raised by 28% (the median by which the solid metals' calculated surface energies exceed their liquids' measured surface tensions), and were 0.76 J/m² too high on average, most of all on nitrides, SiC and diamond, and their differences were worse than predicting none (1.04 against 0.54 J/m²). The dipole is unchecked. Where two metals' barriers were calculated to differ by 0.65 eV or more, the measured difference was typically a third of that, so a ranking of metals is the calculation's, and may not hold in real contacts. The 25 electron barriers that were calculated at 0.6 eV or less, with 1.5 eV or more for holes, were 0.5 eV too low on average. About a fifth of the library was added after this comparison: most of its magnets, ordered alloys and semimetals, every crystal of over 24 atoms, and those with Pr, Nd or a noble gas. Eleven electron barriers with those metals, seven of them Cr's, were then 0.77 eV off, or 0.43 without Cr on BN, which was 2.2 eV too low. Three more were stopped unfinished.", "properties": {"electron barrier": {"bar": "missed, with an error in a change of substrate of 0.63 eV, against a bar of 0.40 and 1.31 for predicting no change", "least_change_taken_as_resolved": "0.65 eV"}, "hole barrier": {"bar": "missed, with an error in a change of substrate of 0.80 eV, against a bar of 0.40 and 1.71 for predicting no change", "least_change_taken_as_resolved": "0.8 eV"}}, "failed": {"a barrier's change between two metals on one substrate": "an error of 0.44 eV, against a bar of 0.40 and 0.38 for predicting no change", "work of separation": "an error in a change of 1.04 J/m², against a bar of 0.45 and 0.54 for predicting no change"}}, "known_limit": "Against measurements of liquid metals on crystals with a gap, this method's works of separation did worse than predicting no change. They are those of ideal, clean faces, and can be many times the measured ones, above all on diamond, SiC and nitrides. Our DFT code often warns that a k-mesh, which is shifted off Γ, lacks the crystal's symmetry. For 107 bulk crystals with that warning, the HSE06 gaps were within 0.1 eV of VASP's. Its effect on the slabs is untested.", "warnings": ["Nothing tests how far the two crystals would react in time, or whether this interface could be grown. Other faces, endings or oxygen contents can give very different values."], "caution": "Some of these results are doubtful; see the notes after them.", "substrate": {"formula": "CdCl2", "space_group": "R-3m", "lattice_lengths_A": [3.84, 3.84, 17.376], "face": "(0001)", "cells_in_the_ending": 1, "outer_planes_before_relaxing": "Cl, Cd at 1.4 Å, Cl at 2.9 Å", "on_the_relaxed_bare_face": "each element's outermost atom lies at a depth of 0.0 Å for Cl and 1.4 Å for Cd", "hse06_gap_eV": 4.86, "r2scan_rvv10_gap_without_spin_orbit_coupling_eV": 4.06, "spin_orbit_coupling_included": true, "bare_ionisation_energy_eV": 8.77, "bare_electron_affinity_eV": 3.91}, "film": {"formula": "Hf3AlN", "space_group": "Cmcm", "lattice_lengths_A": [3.295, 11.325, 8.834], "face": "(001)", "cells_in_the_ending": 1, "outer_planes_before_relaxing": "Hf, N at 0.4 Å, Hf at 0.7 Å, HfAl at 2.6 Å", "on_the_relaxed_bare_face": "each element's outermost atom lies at a depth of 0.0 Å for Hf, 0.2 Å for N and 2.5 Å for Al", "note": "The lattice lengths are the unstrained crystal's, and the bare levels the strained film's.", "bare_work_function_eV": 3.7}, "fit": "4 cells of Hf₃AlN(001) on 6 of CdCl₂(0001), with [100] along [10-10], in 76.6 Å² and 132 atoms; the film is strained by +1.7% and +0.9% in the plane and −0.6% along its normal", "values": {"electron_barrier_eV": 0.7, "hole_barrier_eV": 4.16, "work_of_separation_J_per_m2": 1.48, "shortest_distance_across_A": 2.58, "interface_dipole_eV": -0.91}, "standard_errors": {}, "definitions": {"electron_barrier_eV": "The substrate's conduction edge less the Fermi level.", "hole_barrier_eV": "The Fermi level less the substrate's valence edge.", "work_of_separation_J_per_m2": "The energy to part the interface into two relaxed slabs, with the film still strained.", "shortest_distance_across_A": "The shortest distance between an atom of the substrate and one of the film.", "interface_dipole_eV": "How far joining raises the film's levels against the substrate's, from where a common vacuum level puts them."}, "search": ["the learned potential PET-MAD, with D3's dispersion, relaxed 32 placings of 2 pairs of endings, and has a work of separation of 1.63 J/m² for this one", "CdCl₂ ends, before relaxing and in one cell of its face, in Cl, Cd at 1.4 Å, Cl at 2.9 Å", "Hf₃AlN ends, before relaxing and in one cell of its face, in Hf, N at 0.4 Å, Hf at 0.7 Å, HfAl at 2.6 Å"], "other_endings": ["in the same DFT with Hf₃AlN ending in HfAl, Hf at 1.8 Å, N at 2.2 Å, Hf at 2.6 Å, which ranks 0.47 J/m² behind: electron barrier 0.51 eV, hole barrier 4.35 eV, dipole −0.44 eV and work of separation 1.00 J/m², with a bare work function of 3.99 eV for Hf₃AlN and Hf–Cl nearest across (its joined cell's furthest atom, of Cd, moved 3.53 Å; less sure, for a rearranged joined cell and the start of a reaction or of mixing)"], "bonding": "shortest distance across 2.58 Å (Hf–Cl, the film's atom first); contacts within 1.17 times their covalent radii and 0.7 Å of both atoms' shortest: Hf–Cl 15.7 per nm² at 2.58–2.76 Å, Hf–Cd 2.6 per nm² at 3.00–3.15 Å", "structure": {"cell_A": [[0.0, 6.651, 0.0], [-11.52, 0.0, 0.0], [0.0, 0.0, 48.0]], "symbols": "Cl Cd Cl Cl Cd Cl Cl Cd Cl Cl Cd Cl Cl Cd Cl Cl Cd Cl Cl Cd Cl Cl Cd Cl Cl Cd Cl Cl Cd Cl Cl Cd Cl Cl Cd Cl Cl Cd Cl Cl Cd Cl Cl Cd Cl Cl Cd Cl Cl Cd Cl Cl Cd Cl Cl Cd Cl Cl Cd Cl Cl Cd Cl Cl Cd Cl Cl Cd Cl Cl Cd Cl Hf Al Hf N Hf Hf Al Hf N Hf Hf Al Hf N Hf Hf Al Hf N Hf Hf Al Hf N Hf Hf Al Hf N Hf Hf Al Hf N Hf Hf Al Hf N Hf Hf Al Hf N Hf Hf Al Hf N Hf Hf Al Hf N Hf Hf Al Hf N Hf", "substrate_atoms": 72, "positions_from_the_learned_potential_A": [[-5.76, 1.11, 6.61], [-5.76, 3.32, 8.05], [-7.68, 2.22, 9.49], [-5.76, 3.33, 12.45], [-7.68, 2.22, 13.89], [-5.76, 1.11, 15.33], [-7.68, 2.22, 18.24], [-5.76, 1.11, 19.68], [-5.76, 3.33, 21.12], [-6.39, 1.29, 24.23], [-8.3, 0.22, 27.4], [-7.84, 3.29, 27.38], [-7.68, 4.43, 6.61], [-7.68, 6.65, 8.05], [-9.6, 5.54, 9.49], [-7.68, 6.65, 12.45], [-9.6, 5.54, 13.89], [-7.68, 4.43, 15.33], [-9.6, 5.54, 18.24], [-7.68, 4.43, 19.68], [-7.68, 6.65, 21.12], [-8.09, 4.79, 24.05], [-9.49, 3.29, 25.45], [-10.56, 4.83, 28.57], [-1.92, 1.11, 6.61], [-1.92, 3.32, 8.05], [-3.84, 2.22, 9.49], [-1.92, 3.33, 12.45], [-3.84, 2.22, 13.89], [-1.92, 1.11, 15.33], [-3.84, 2.22, 18.24], [-1.92, 1.11, 19.68], [-1.92, 3.33, 21.12], [-1.85, 0.94, 23.85], [-4.11, 0.9, 25.38], [-5.26, 1.68, 28.68], [-3.84, 4.43, 6.61], [-3.84, 6.65, 8.05], [-5.76, 5.54, 9.49], [-3.84, 6.65, 12.45], [-5.76, 5.54, 13.89], [-3.84, 4.43, 15.33], [-5.76, 5.54, 18.24], [-3.84, 4.43, 19.68], [-3.84, 6.65, 21.12], [-4.1, 5.0, 24.56], [-5.96, 3.64, 23.74], [-5.28, 5.04, 28.64], [-9.6, 1.11, 6.61], [-9.6, 3.32, 8.05], [-0.0, 2.22, 9.49], [-9.6, 3.33, 12.45], [-0.0, 2.22, 13.89], [-9.6, 1.11, 15.33], [-0.0, 2.22, 18.24], [-9.6, 1.11, 19.68], [-9.6, 3.33, 21.12], [-9.74, 0.81, 25.15], [-0.6, 6.5, 25.59], [-0.62, 1.79, 27.54], [-0.0, 4.43, 6.61], [-0.0, 6.65, 8.05], [-1.92, 5.54, 9.49], [-0.0, 6.65, 12.45], [-1.92, 5.54, 13.89], [-0.0, 4.43, 15.33], [-1.92, 5.54, 18.24], [-0.0, 4.43, 19.68], [-0.0, 6.65, 21.12], [-0.19, 4.13, 24.81], [-3.08, 3.07, 26.45], [-2.12, 5.3, 27.48], [-2.04, 3.37, 41.17], [-11.17, 1.71, 41.39], [-9.78, 3.37, 39.47], [-8.29, 5.04, 39.06], [-1.07, 1.71, 38.71], [-8.79, 1.71, 36.91], [-11.12, 3.37, 36.89], [-1.08, 1.71, 35.09], [-8.3, 5.03, 34.72], [-9.79, 3.37, 34.31], [-1.91, 3.39, 32.57], [-11.15, 1.65, 32.44], [-9.73, 3.36, 30.66], [-8.18, 5.0, 30.35], [-1.07, 1.69, 29.98], [-7.8, 1.71, 41.17], [-5.41, 0.05, 41.39], [-4.02, 1.71, 39.47], [-2.53, 3.37, 39.06], [-6.83, 0.05, 38.71], [-3.03, 0.05, 36.91], [-5.36, 1.71, 36.89], [-6.84, 0.05, 35.09], [-2.54, 3.37, 34.72], [-4.0, 1.72, 34.31], [-7.83, 1.69, 32.54], [-5.5, 0.05, 32.5], [-3.9, 1.72, 30.86], [-2.48, 3.36, 30.34], [-6.83, 0.04, 29.99], [-2.04, 0.05, 41.17], [-11.17, 5.03, 41.39], [-9.78, 0.05, 39.47], [-8.29, 1.71, 39.06], [-1.07, 5.04, 38.71], [-8.79, 5.04, 36.91], [-11.12, 0.05, 36.89], [-1.08, 5.04, 35.09], [-8.3, 1.71, 34.72], [-9.78, 0.04, 34.36], [-1.98, 0.04, 32.59], [-11.14, 5.09, 32.42], [-9.7, 0.04, 30.45], [-8.24, 1.74, 30.34], [-1.16, 5.06, 29.94], [-7.8, 5.04, 41.17], [-5.41, 3.37, 41.39], [-4.02, 5.04, 39.47], [-2.53, 0.05, 39.06], [-6.83, 3.37, 38.71], [-3.03, 3.37, 36.91], [-5.36, 5.04, 36.89], [-6.84, 3.37, 35.09], [-2.54, 0.05, 34.72], [-4.01, 5.03, 34.31], [-7.84, 5.05, 32.54], [-5.52, 3.37, 32.48], [-3.93, 5.03, 30.86], [-2.49, 0.07, 30.37], [-6.86, 3.36, 29.94]], "relaxed_positions_A": [[-5.76, 1.11, 6.61], [-5.76, 3.32, 8.05], [-7.68, 2.22, 9.49], [-5.76, 3.33, 12.45], [-7.68, 2.22, 13.89], [-5.76, 1.11, 15.33], [-7.68, 2.22, 18.24], [-5.76, 1.11, 19.68], [-5.76, 3.33, 21.12], [-6.76, 1.45, 24.01], [-8.93, 0.13, 27.74], [-7.7, 3.28, 27.35], [-7.68, 4.43, 6.61], [-7.68, 6.65, 8.05], [-9.6, 5.54, 9.49], [-7.68, 6.65, 12.45], [-9.6, 5.54, 13.89], [-7.68, 4.43, 15.33], [-9.6, 5.54, 18.24], [-7.68, 4.43, 19.68], [-7.68, 6.65, 21.12], [-8.26, 4.78, 24.3], [-9.81, 3.38, 25.65], [-10.77, 3.53, 28.57], [-1.92, 1.11, 6.61], [-1.92, 3.32, 8.05], [-3.84, 2.22, 9.49], [-1.92, 3.33, 12.45], [-3.84, 2.22, 13.89], [-1.92, 1.11, 15.33], [-3.84, 2.22, 18.24], [-1.92, 1.11, 19.68], [-1.92, 3.33, 21.12], [-2.01, 1.08, 23.74], [-4.37, 1.25, 24.83], [-5.12, 1.7, 28.64], [-3.84, 4.43, 6.61], [-3.84, 6.65, 8.05], [-5.76, 5.54, 9.49], [-3.84, 6.65, 12.45], [-5.76, 5.54, 13.89], [-3.84, 4.43, 15.33], [-5.76, 5.54, 18.24], [-3.84, 4.43, 19.68], [-3.84, 6.65, 21.12], [-4.4, 5.39, 24.68], [-6.2, 3.62, 25.19], [-5.16, 5.07, 28.61], [-9.6, 1.11, 6.61], [-9.6, 3.32, 8.05], [-0.0, 2.22, 9.49], [-9.6, 3.33, 12.45], [0.0, 2.22, 13.89], [-9.6, 1.11, 15.33], [0.0, 2.22, 18.24], [-9.6, 1.11, 19.68], [-9.6, 3.33, 21.12], [-10.01, 0.9, 25.26], [-0.82, 6.5, 25.5], [-1.44, 1.64, 27.36], [-0.0, 4.43, 6.61], [-0.0, 6.65, 8.05], [-1.92, 5.54, 9.49], [0.0, 6.65, 12.45], [-1.92, 5.54, 13.89], [0.0, 4.43, 15.33], [-1.92, 5.54, 18.24], [0.0, 4.43, 19.68], [0.0, 6.65, 21.12], [-0.43, 4.17, 24.62], [-3.31, 3.26, 26.28], [-2.01, 5.14, 27.46], [-1.81, 3.41, 41.14], [-10.94, 1.74, 41.36], [-9.55, 3.41, 39.44], [-8.06, 5.07, 39.03], [-0.84, 1.75, 38.68], [-8.57, 1.75, 36.88], [-10.9, 3.41, 36.86], [-0.85, 1.75, 35.06], [-8.08, 5.07, 34.68], [-9.55, 3.41, 34.29], [-1.72, 3.42, 32.52], [-10.99, 1.72, 32.47], [-9.47, 3.39, 30.79], [-8.07, 5.04, 30.32], [-0.83, 1.73, 29.88], [-7.57, 1.75, 41.14], [-5.18, 0.08, 41.36], [-3.79, 1.75, 39.44], [-2.3, 3.41, 39.03], [-6.6, 0.08, 38.68], [-2.81, 0.09, 36.88], [-5.14, 1.75, 36.86], [-6.61, 0.08, 35.06], [-2.32, 3.41, 34.68], [-3.78, 1.75, 34.28], [-7.53, 1.74, 32.53], [-5.24, 0.08, 32.44], [-3.66, 1.74, 30.77], [-2.24, 3.4, 30.28], [-6.7, 0.06, 29.96], [-1.81, 0.08, 41.14], [-10.94, 5.07, 41.36], [-9.55, 0.09, 39.44], [-8.06, 1.75, 39.03], [-0.84, 5.07, 38.68], [-8.57, 5.07, 36.88], [-10.9, 0.08, 36.86], [-0.85, 5.07, 35.06], [-8.08, 1.74, 34.68], [-9.55, 0.08, 34.3], [-1.74, 0.07, 32.53], [-10.98, 5.09, 32.47], [-9.51, 0.08, 30.69], [-8.07, 1.76, 30.32], [-0.87, 5.12, 29.89], [-7.57, 5.07, 41.14], [-5.18, 3.41, 41.36], [-3.79, 5.07, 39.44], [-2.3, 0.09, 39.03], [-6.6, 3.41, 38.68], [-2.81, 3.41, 36.88], [-5.14, 5.07, 36.86], [-6.61, 3.41, 35.06], [-2.32, 0.08, 34.68], [-3.79, 5.07, 34.28], [-7.53, 5.07, 32.52], [-5.24, 3.41, 32.44], [-3.67, 5.08, 30.76], [-2.26, 0.1, 30.29], [-6.69, 3.39, 29.91]], "largest_force_eV_per_A": 0.054}, "notes_on_the_results": {"warnings": ["The joined cell has rearranged, moving an atom of Cl in CdCl₂ by 2.9 Å, and another search could end elsewhere.", "The crystals have begun to react or mix, and the values include that. These atoms have lost at least half of their shortest bonds to their own crystal, and are bonded to the other: 1 Cd of CdCl₂ (from Cl to Hf) and 3 Cl of CdCl₂ (from Cd to Hf)."]}, "run_times": ["structure search with the learned potential PET-MAD and D3 (132 atoms): 328 s on 16 vCPUs (AMD EPYC).", "r²SCAN+rVV10 potentials and edges of a bulk crystal in our DFT code (3 atoms): 5 s on 16 vCPUs (AMD EPYC).", "HSE06 band edges of a bulk crystal in our DFT code (3 atoms): 5 s on 16 vCPUs (AMD EPYC).", "r²SCAN+rVV10 relaxation of a slab in our DFT code, 5 runs (60 to 132 atoms): 51 to 2,124 s each on 16 vCPUs (AMD EPYC, Intel Xeon).", "r²SCAN+rVV10 single point of a slab in our DFT code, 2 runs (132 atoms): 284 to 308 s each on 60 vCPUs (AMD EPYC, Intel Xeon).", "r²SCAN+rVV10 single point of a slab in our DFT code, 3 runs (60 to 72 atoms): 63 to 230 s each on 16 vCPUs (AMD EPYC)."]}